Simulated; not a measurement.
{"series": "Pairs of a vacancy of B with a defect on a site of B in zinc-blende BAs, at the charge -1", "what_changes": "the partner", "about": "These values are gathered from the members' own records, and the series may have further members that aren't given here. A pair of members is compared in the methods that have both. The methods disagree on it if two put it in opposite orders, each by more than any stated margin, and it's otherwise too close to tell if one is within that margin. Signs are counted likewise. A percentage is null where the mean size is within the margin. Agreement between methods doesn't show that they're right.", "quantities": [{"quantity": "the relaxation volume with the Fermi level tied to the valence band's edge, in Å³", "methods_and_checks": ["Plane-wave PAW DFT, from supercells' stresses, with each method on its own lattice. Against measurements, and as a share of their mean size, HSE06 missed the volumes of 12 dopants in Si, Ge, GaAs and diamond by 20% on average, the pressure shifts of 16 levels in Si, Ge, GaAs and InP by 19%, and the traceless dipoles of 6 defects in Si and diamond by 26%, with every clear sign right. Most of those levels' shifts are largely the band's own. No other host was checked, and so no oxide or nitride."], "members": [{"member": "As on a site of B", "HSE06": 12.3, "DD-r²SCAN": 12.7, "r²SCAN": 12.9}, {"member": "Be on a site of B", "HSE06": 2.1, "DD-r²SCAN": 2.6, "r²SCAN": 2.8, "HSEsol": 1.5}, {"member": "Si on a site of B", "HSE06": 10.8, "DD-r²SCAN": 11.1, "r²SCAN": 11.2}], "agreement": {"margin": 0.7, "all methods": {"on_each_member's_sign": {"agree": 3, "disagree": 0}, "on_each_pair's_order": {"agree": 3, "disagree": 0}}, "DD-r²SCAN against HSE06": {"on_each_member's_sign": {"agree": 3, "disagree": 0}, "on_each_pair's_order": {"agree": 3, "disagree": 0}, "mean_difference": 0.4, "mean_absolute_difference_as_percent_of_the_mean_size": 4.8, "mean_absolute_difference_in_changes_between_members_as_percent_of_their_mean_size": 2.0}, "r²SCAN against HSE06": {"on_each_member's_sign": {"agree": 3, "disagree": 0}, "on_each_pair's_order": {"agree": 3, "disagree": 0}, "mean_difference": 0.567, "mean_absolute_difference_as_percent_of_the_mean_size": 6.7, "mean_absolute_difference_in_changes_between_members_as_percent_of_their_mean_size": 2.9}}}]}